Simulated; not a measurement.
{"series": "Adsorption of oxidants on fluorinated hexagonal La₂O₃(0001), with 15.0 F per nm²", "what_changes": "the oxidant", "about": "These values are gathered from the members' own records, and the series may have further members that aren't given here. A pair of members is compared in the methods that have both. The methods disagree on it if two put it in opposite orders, each by more than any stated margin, and it's otherwise too close to tell if one is within that margin. Signs are counted likewise. A percentage is null where the mean size is within the margin. Agreement between methods doesn't show that they're right.", "quantities": [{"quantity": "adsorption energy, in eV", "methods_and_checks": ["Plane-wave PAW DFT, with one adsorbate in a periodic slab's cell. A learned potential proposed the poses, r²SCAN+rVV10 relaxed the best, and the other functionals took its lowest structure, which they relaxed again on metals and left as it was elsewhere, so another form may be lower in them. Each value is for the lowest structure found in which the adsorbate stays whole, counted from the clean slab and the free adsorbate, and is negative for binding. A member that reacted in every start, or in effect in its lowest structure, is missing. Reactions weren't searched for and no barrier was calculated, so a member with no remark on a lower product may be only metastable too. Members can also differ in their cell, as each one's coverage shows, and unlike surfaces in their slab's thickness and in how fully they're ended."], "members": [{"member": "H2O", "note": "0.8 per nm²; O bonded to the surface's La at 2.60 Å, hydrogen-bonded, with 1 La–F bond of the slab opened; counted from a metastable form of the clean slab; its class is unchecked against measurements", "r²SCAN+rVV10": -0.83, "rev-vdW-DF2": -0.7, "RPBE-D3": -0.63, "HSE06-D3": -0.76, "ωB97M-V": -0.79}, {"member": "O2", "note": "0.8 per nm²; O bonded to the surface's La at 3.03 Å; counted from a metastable form of the clean slab; its class is unchecked against measurements", "r²SCAN+rVV10": -0.19, "rev-vdW-DF2": -0.12, "RPBE-D3": -0.05, "HSE06-D3": -0.14, "ωB97M-V": -0.17}, {"member": "O3", "note": "0.8 per nm²; O bonded to the surface's La at 2.52 Å, with 1 La–F bond of the slab opened; counted from a metastable form of the clean slab; its class is unchecked against measurements", "r²SCAN+rVV10": -0.72, "rev-vdW-DF2": -0.34, "RPBE-D3": 0.0, "HSE06-D3": -0.32, "ωB97M-V": -0.45}], "agreement": {"margin": 0.05, "all methods": {"on_each_member's_sign": {"agree": 1, "disagree": 0, "too_close_to_tell": 2}, "on_each_pair's_order": {"agree": 2, "disagree": 0, "too_close_to_tell": 1}}, "rev-vdW-DF2 against r²SCAN+rVV10": {"on_each_member's_sign": {"agree": 3, "disagree": 0}, "on_each_pair's_order": {"agree": 3, "disagree": 0}, "mean_difference": 0.193, "mean_absolute_difference_as_percent_of_the_mean_size": 33.3, "mean_absolute_difference_in_changes_between_members_as_percent_of_their_mean_size": 48.4}, "RPBE-D3 against r²SCAN+rVV10": {"on_each_member's_sign": {"agree": 1, "disagree": 0, "too_close_to_tell": 2}, "on_each_pair's_order": {"agree": 2, "disagree": 0, "too_close_to_tell": 1}, "mean_difference": 0.353, "mean_absolute_difference_as_percent_of_the_mean_size": 60.9, "mean_absolute_difference_in_changes_between_members_as_percent_of_their_mean_size": 90.6}, "HSE06-D3 against r²SCAN+rVV10": {"on_each_member's_sign": {"agree": 3, "disagree": 0}, "on_each_pair's_order": {"agree": 3, "disagree": 0}, "mean_difference": 0.173, "mean_absolute_difference_as_percent_of_the_mean_size": 29.9, "mean_absolute_difference_in_changes_between_members_as_percent_of_their_mean_size": 54.7}, "ωB97M-V against r²SCAN+rVV10": {"on_each_member's_sign": {"agree": 3, "disagree": 0}, "on_each_pair's_order": {"agree": 3, "disagree": 0}, "mean_difference": 0.11, "mean_absolute_difference_as_percent_of_the_mean_size": 19.0, "mean_absolute_difference_in_changes_between_members_as_percent_of_their_mean_size": 39.1}}}]}